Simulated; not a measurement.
{"material": "F-43m BN(110) on Fm-3m PbSe(110)", "family": "junctions of semiconductors and insulators", "design": {"substrate": "PbSe", "film": "BN F-43m", "fit": 1}, "method": "One abrupt interface between two stoichiometric slabs in vacuum, at 0 K, with the film strained to the substrate. Indices are on the axes of each space group's standard setting. Each crystal was relaxed beforehand in r²SCAN+rVV10 in VASP. The learned potential PET-MAD ranked its faces and endings, and with D3 chose the arrangement, and but for magnetic metals and some other magnets set the film's thinning and inner displacements and each slab's far face, which DFT holds as they are. r²SCAN+rVV10 in our DFT code (PAW, 480 eV, dipole correction) relaxed up to 6 Å on each side of the interface, and the same atoms of each slab alone, for up to three pairs of endings. The values are those of the pair with the highest work of separation less the cost of its two cuts, which is the potential's less what the bare slabs gain in DFT. Band edges are those of the unstrained bulk crystals in HSE06, plus any spin–orbit shift, lined up by the atoms' potentials in each slab's middle, and followed to the interface along any field there. The spin–orbit shifts of PbSe are HSE06's own, on that build. They're how far the whole zone's edges move, against the mean potential, when the coupling is turned on.", "check_against_measurements": {"summary": "The valence offsets were compared with published measurements on 103 pairs, whatever face was measured, and the conduction offsets on 40, many of them derived from measured gaps. They were 0.91 and 0.93 eV off (root mean square). Half of the valence offsets were within 0.38 eV, but 19 missed by over 1 eV, and the worst by 3.9 eV. Sorted afterwards, those with a face that is said to be made neutral by a partly filled plane, or with a warning of a field, did no better than predicting no change, and those with a gap of over 6 eV were about 1.2 eV off. The work and the dipole are unchecked. About a fifth of the library was added after this comparison: most of its magnets, ordered alloys and semimetals, every crystal of over 24 atoms, and those with Pr, Nd or a noble gas.", "properties": {"valence offset": {"bar": "missed, with a mean error in a change of 0.92 eV, against a bar of 0.35 and 1.76 for predicting no change", "least_change_taken_as_resolved": "0.95 eV"}, "conduction offset": {"bar": "missed, with a mean error in a change of 0.70 eV, against a bar of 0.35 and 1.42 for predicting no change", "least_change_taken_as_resolved": "0.95 eV"}}}, "known_limit": "Our DFT code often warns that a k-mesh, which is shifted off Γ, lacks the crystal's symmetry. For 107 bulk crystals with that warning, the HSE06 gaps were within 0.1 eV of VASP's. Its effect on the slabs is untested.", "warnings": ["Nothing tests how far the two crystals would react in time, or whether this interface could be grown. Other faces, endings or oxygen contents can give very different values."], "caution": "Some of these results are doubtful; see the notes after them.", "substrate": {"formula": "PbSe", "space_group": "Fm-3m", "lattice_lengths_A": [6.145, 6.145, 6.145], "face": "(110)", "cells_in_the_ending": 1, "outer_planes_before_relaxing": "PbSe, PbSe at 2.2 Å", "on_the_relaxed_bare_face": "each element's outermost atom lies at a depth of 0.0 Å for Se and 0.1 Å for Pb", "hse06_gap_eV": 0.15, "r2scan_rvv10_gap_without_spin_orbit_coupling_eV": 0.57, "spin_orbit_coupling_included": true, "bare_ionisation_energy_eV": 4.68, "bare_electron_affinity_eV": 4.53}, "film": {"formula": "BN", "space_group": "F-43m", "lattice_lengths_A": [3.611, 3.611, 3.611], "face": "(110)", "cells_in_the_ending": 1, "outer_planes_before_relaxing": "BN, BN at 1.3 Å, BN at 2.6 Å", "on_the_relaxed_bare_face": "each element's outermost atom lies at a depth of 0.0 Å for N and 0.2 Å for B", "note": "The lattice lengths are the unstrained crystal's, and the bare levels the strained film's.", "hse06_gap_eV": 5.79, "r2scan_rvv10_gap_without_spin_orbit_coupling_eV": 4.96, "spin_orbit_coupling_included": false, "bare_ionisation_energy_eV": 7.93, "bare_electron_affinity_eV": 2.14}, "fit": "3 cells of BN(110) on 1 of PbSe(110), with [1-1-2] along [1-10], in 26.7 Å² and 88 atoms; the film is strained by −1.7% and −1.7% in the plane and +0.5% along its normal", "values": {"valence_offset_eV": -2.42, "conduction_offset_eV": 3.22, "work_of_separation_J_per_m2": 0.47, "shortest_distance_across_A": 2.4, "interface_dipole_eV": 0.83, "alignment": "straddling (type I), with the lower conduction edge in PbSe and the higher valence edge in PbSe"}, "standard_errors": {}, "definitions": {"valence_offset_eV": "The film's valence edge less the substrate's.", "conduction_offset_eV": "The film's conduction edge less the substrate's.", "work_of_separation_J_per_m2": "The energy to part the interface into two relaxed slabs, with the film still strained.", "shortest_distance_across_A": "The shortest distance between an atom of the substrate and one of the film.", "interface_dipole_eV": "How far joining raises the film's levels against the substrate's, from where a common vacuum level puts them."}, "search": ["the learned potential PET-MAD, with D3's dispersion, relaxed 32 placings, and has a work of separation of 0.54 J/m² for this one", "PbSe ends, before relaxing and in one cell of its face, in PbSe, PbSe at 2.2 Å", "BN ends, before relaxing and in one cell of its face, in BN, BN at 1.3 Å, BN at 2.6 Å"], "other_endings": [], "bonding": "shortest distance across 2.40 Å (B–Se, the film's atom first); contacts within 1.17 times their covalent radii and 0.7 Å of both atoms' shortest: none", "structure": {"cell_A": [[4.345, 0.0, 0.0], [0.0, 6.145, 0.0], [0.0, 0.0, 50.4]], "symbols": "Pb Se Pb Se Pb Se Pb Se Pb Se Pb Se Pb Se Pb Se Pb Se Pb Se Pb Se B N B N B N B N B N B N B N B N B N B N B N B N B N B N B N B N B N B N B N B N B N B N B N B N B N B N B N B N B N B N B N B N B N", "substrate_atoms": 22, "positions_from_the_learned_potential_A": [[0.0, 0.2, 6.7], [4.34, 2.99, 6.66], [2.17, 3.08, 8.6], [2.17, 6.14, 8.63], [0.0, 0.03, 11.01], [0.0, 3.04, 11.01], [2.17, 3.07, 13.09], [2.17, 0.0, 13.09], [0.0, 0.0, 15.26], [0.0, 3.07, 15.26], [2.17, 3.07, 17.44], [2.17, 0.0, 17.44], [0.0, 0.0, 19.61], [0.0, 3.07, 19.61], [2.17, 3.07, 21.78], [2.17, 0.0, 21.78], [0.01, 0.07, 23.94], [0.01, 3.04, 23.83], [2.21, 3.13, 26.29], [2.17, 0.05, 26.19], [0.02, 0.21, 28.22], [0.04, 3.05, 28.21], [0.81, 5.51, 43.51], [0.99, 0.78, 43.74], [0.24, 1.31, 42.49], [3.15, 0.79, 42.47], [2.41, 1.31, 41.15], [0.96, 0.8, 41.16], [0.24, 1.31, 39.89], [3.13, 0.8, 39.89], [0.96, 5.4, 38.61], [0.96, 0.8, 38.61], [0.24, 1.31, 37.32], [3.13, 0.8, 37.32], [2.41, 1.31, 36.04], [0.96, 0.8, 36.04], [0.24, 1.31, 34.76], [3.13, 0.8, 34.76], [2.41, 1.31, 33.51], [0.96, 0.8, 33.47], [0.24, 1.31, 32.17], [3.15, 0.79, 32.17], [2.27, 1.42, 31.14], [1.02, 0.75, 30.89], [2.26, 1.42, 43.51], [2.44, 2.82, 43.74], [1.68, 3.36, 42.49], [0.25, 2.84, 42.47], [3.86, 3.36, 41.15], [2.41, 2.85, 41.16], [1.69, 3.36, 39.89], [0.24, 2.85, 39.89], [2.41, 1.31, 38.61], [2.41, 2.85, 38.61], [1.69, 3.36, 37.32], [0.24, 2.85, 37.32], [3.86, 3.36, 36.04], [2.41, 2.85, 36.04], [1.69, 3.36, 34.76], [0.24, 2.85, 34.76], [3.86, 3.36, 33.5], [2.41, 2.84, 33.48], [1.69, 3.35, 32.17], [0.25, 2.83, 32.16], [3.72, 3.45, 31.09], [2.44, 2.82, 30.9], [3.71, 3.47, 43.51], [3.89, 4.87, 43.74], [3.13, 5.41, 42.49], [1.7, 4.89, 42.47], [0.96, 5.41, 41.15], [3.86, 4.9, 41.16], [3.14, 5.4, 39.89], [1.68, 4.89, 39.89], [3.86, 3.36, 38.61], [3.86, 4.89, 38.61], [3.14, 5.4, 37.32], [1.68, 4.89, 37.32], [0.96, 5.4, 36.04], [3.86, 4.89, 36.04], [3.14, 5.4, 34.76], [1.68, 4.89, 34.76], [0.96, 5.41, 33.51], [3.86, 4.89, 33.48], [3.14, 5.4, 32.18], [1.71, 4.88, 32.18], [0.83, 5.49, 31.16], [3.9, 4.88, 30.9]], "relaxed_positions_A": [[0.0, 0.2, 6.7], [4.34, 2.99, 6.66], [2.17, 3.08, 8.6], [2.17, 6.14, 8.63], [0.0, 0.03, 11.01], [0.0, 3.04, 11.01], [2.17, 3.07, 13.09], [2.17, 0.0, 13.09], [0.0, 0.0, 15.26], [0.0, 3.07, 15.26], [2.17, 3.07, 17.44], [2.17, 0.0, 17.44], [0.0, 0.0, 19.61], [0.0, 3.07, 19.61], [2.17, 3.07, 21.78], [2.17, 0.0, 21.78], [0.01, 0.04, 23.87], [0.01, 3.07, 23.93], [2.28, 3.13, 26.28], [2.11, 0.02, 26.13], [-0.05, 0.11, 28.11], [0.12, 3.03, 28.3], [0.9, 5.46, 43.18], [1.09, 0.72, 43.41], [0.33, 1.26, 42.16], [3.24, 0.74, 42.14], [2.5, 1.26, 40.82], [1.05, 0.75, 40.83], [0.33, 1.26, 39.56], [3.23, 0.75, 39.56], [1.06, 5.35, 38.28], [1.06, 0.75, 38.28], [0.33, 1.26, 36.99], [3.23, 0.75, 36.99], [2.51, 1.26, 35.71], [1.06, 0.75, 35.71], [0.33, 1.26, 34.43], [3.23, 0.75, 34.43], [2.5, 1.27, 33.17], [1.05, 0.75, 33.15], [0.32, 1.28, 31.83], [3.24, 0.75, 31.85], [2.36, 1.38, 30.81], [1.1, 0.7, 30.57], [2.35, 1.37, 43.18], [2.54, 2.77, 43.41], [1.78, 3.31, 42.16], [0.35, 2.79, 42.14], [3.95, 3.31, 40.82], [2.5, 2.8, 40.83], [1.78, 3.31, 39.56], [0.33, 2.8, 39.56], [2.51, 1.26, 38.28], [2.5, 2.8, 38.28], [1.78, 3.31, 36.99], [0.33, 2.8, 36.99], [3.96, 3.31, 35.71], [2.5, 2.8, 35.71], [1.78, 3.31, 34.43], [0.33, 2.8, 34.43], [3.95, 3.31, 33.14], [2.5, 2.8, 33.15], [1.77, 3.3, 31.82], [0.33, 2.79, 31.82], [3.85, 3.38, 30.59], [2.51, 2.77, 30.58], [3.8, 3.42, 43.18], [3.99, 4.82, 43.41], [3.23, 5.36, 42.16], [1.79, 4.84, 42.14], [1.06, 5.36, 40.82], [3.95, 4.84, 40.83], [3.23, 5.35, 39.56], [1.78, 4.84, 39.56], [3.96, 3.31, 38.28], [3.95, 4.84, 38.28], [3.23, 5.35, 36.99], [1.78, 4.84, 36.99], [1.06, 5.35, 35.71], [3.95, 4.84, 35.71], [3.23, 5.35, 34.43], [1.78, 4.84, 34.43], [1.05, 5.36, 33.17], [3.95, 4.85, 33.15], [3.23, 5.36, 31.84], [1.8, 4.83, 31.86], [0.92, 5.44, 30.85], [3.98, 4.86, 30.59]], "largest_force_eV_per_A": 0.055}, "notes_on_the_results": {"warnings": ["Spin–orbit coupling may close or invert PbSe's gap, so its edges may be out by a few tenths of an eV.", "The comparison with measurements had no search of the whole zone, and took every spin–orbit shift from r²SCAN, so it doesn't test how the edges of PbSe are found here."]}, "run_times": ["structure search with the learned potential PET-MAD and D3 (88 atoms): 187 s on 16 vCPUs (AMD EPYC).", "r²SCAN+rVV10 potentials and edges of a bulk crystal in our DFT code, 2 runs (2 atoms): 4 to 5 s each on 16 vCPUs (AMD EPYC).", "HSE06 band edges of a bulk crystal in our DFT code, 2 runs (2 atoms): 6 s each on 16 vCPUs (AMD EPYC).", "r²SCAN+rVV10 relaxation of a slab in our DFT code, 4 runs (22 to 88 atoms): 29 to 516 s each on 16 vCPUs (AMD EPYC, Intel Xeon).", "r²SCAN+rVV10 single point of a slab in our DFT code, 3 runs (22 to 88 atoms): 14 to 71 s each on 16 vCPUs (AMD EPYC, Intel Xeon).", "HSE06 band edges of PbSe, at listed points and over the zone, in our DFT code (2 atoms): 9 s on 16 vCPUs (Intel Xeon).", "HSE06 band edges of PbSe over the zone, without and with spin–orbit coupling, each started from r²SCAN, in our DFT code (2 atoms): 41 s on 16 vCPUs (Intel Xeon).", "HSE06 band edges of BN, at listed points and over the zone, in our DFT code (2 atoms): 7 s on 16 vCPUs (AMD EPYC)."]}